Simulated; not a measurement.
{"property": "local vibrational modes of a defect", "host": "diamond", "formula": "C", "defect": "Mg on a site of C paired with an interstitial H", "symbol": "Mg_C–H_i", "charge": "0", "space_group_of_the_host": "Fd-3m", "series": ["Local modes of an interstitial H paired with another defect, in diamond", "Local modes of Mg_C–H_i in diamond, by charge", "Local modes of Mg_C–H_i(0) across hosts"], "method": "Every value is calculated by DFT, and not measured, in the plane-wave PAW program VASP 6.6.1, and is in the meta-GGA r²SCAN unless it's under another method's name. The cell has 216 sites, on the lattice of r²SCAN in our DFT code, with one mean-value k-point, a cutoff of 500 eV and the PAW files C_GW_new, H_GW and Mg. Each run began with a rough one in PBEsol. The form and spin that it starts from were the lowest at this charge in HSE06, in a search of many sites, shapes and spins in our DFT code, on an earlier build, in which this charge is stable for some Fermi levels. That leaves out states whose carrier spreads into the host's bands. Such a search misses a lower form in about 4% of cases. r²SCAN relaxed that start, and moved each light atom (H#1 and Mg#2) by ±0.02 Å along three axes. The other force constants began as the perfect supercell's in r²SCAN, with guessed springs for new bonds. Those that a local mode needs were then calculated, by further moves along it, until at least 95% of it lay along calculated moves. That analysis is by our own code. To compare methods, the GGAs PBEsol and RPBE were each set to relax the defect in that cell, and to move it there along the highest of those modes, up to three (only the highest of a degenerate set), allowing for a small change in their shape. All keep that one lattice. Each method's own would change its values. A stretch's anharmonic levels solve Schrödinger's equation on r²SCAN's curve along that mode alone. That leaves out its coupling to bends, rotation and the neighbours' own motion, which matters most for H between two atoms or in a strong hydrogen bond. There is no dispersion term, spin–orbit coupling, temperature or zero-point expansion of the lattice.", "lab_check": "For modes of H, r²SCAN passed a check against 43 measured lines, mostly stretches, in Si, Ge, III–V and II–VI compounds and oxides. Taking the anharmonic fundamental where one is given, it was 3.3% off on average and 12% at worst, and its changes between defects in one host were 15% off, with the right sign in all 61 that were over 3%. Ten of those stretches have only a harmonic value, which was 5% too high on average. With the same anharmonic shifts, HSE06 was about 4% off (mostly too high), PBEsol 6% (mostly too low) and RPBE 3%. For modes of heavier atoms, r²SCAN passed a check against 45 measured lines in semiconductors, with none in an oxide. It found no mode for one. Its harmonic values of the rest were 2.0% off on average and 9% at worst, and its changes between defects in one host were 8% off, with the right sign in 269 of the 270 that were over 3%. HSE06 was about 2% off, and PBEsol and RPBE 3 to 4% too low. Over both H and heavier atoms, 45 isotope shifts were 4.6% off. Most of the measured lines were read in abstracts, reviews and tables, and no mode in a gap of the host's bands was among them.", "known_error": "Most defects' modes in such crystals differ by under 3% between this cell and a smaller one. But among those for which the smaller was given up, as here, they differed by up to 15%, and no cell larger than this one was tried. Harder PAW files at 950 eV changed 115 defects' modes by 0.5% on average and 7% at most. Moving every atom changed three defects' by at most 0.2%. A mode near a band's edge can count as local in one cell and not in another, and one can be missed if it's weakly localised, above all in a gap, or if it lies mostly on a displaced neighbour. Under 1,000 cm⁻¹ HSE06's values, which come from its forces, are now and then rough. ", "definitions": "A local mode here lies outside the perfect crystal's phonon bands (over 1% above their top, or in a gap and 2.5% clear of them), and has at least 30% of its kinetic energy on the light atoms and their neighbours. The defect's other atoms may have modes of their own, which are given apart, and only where they were calculated and lie over 2% above the bands. The point group is that of the atoms within about 3 Å of the defect, to 0.05 Å. Modes that it makes degenerate are given as one, at their mean, since the cell's shape and its k-points can split them, and can lower the point group too. Wavenumbers are harmonic unless they're called anharmonic, and are for each element's commonest isotope. Whether a mode shows in infrared absorption or Raman scattering isn't calculated. A light atom's force constants and own wavenumbers are with every other atom held, along its three principal axes, and aren't lines of a spectrum. Its quartiles are those of the wavenumbers among which its kinetic energy along that axis is shared once all atoms move. Inside the host's bands these are rough, since they rest mostly on the perfect crystal's force constants, and are no sharp lines. A small v is a vacancy.", "notes": ["A smaller cell, of 96 sites, was tried first and given up. A light atom's bond came out 1.5% off the search's.", "In a cell of 96 sites with one k-point the defect turned to a like direction, which our test didn't accept as the same state, so the methods aren't compared there, and HSE06 wasn't run.", "PBEsol has no values, as by our test it relaxed to another structure, or put the unpaired electrons elsewhere."], "structure_in_r²SCAN": {"shape": "One H lies between the sites, with 1 C at 1.04 Å. One Mg lies 0.79 Å from a 4-fold site of C, with 1 H at 1.57 Å and 10 C at 1.80 to 2.49 Å. Those two atoms are 1.57 Å apart.", "point_group": "Cs", "atoms_Å": {"H#1": "0.000 0.000 0.000", "Mg#2": "0.694 -0.695 1.221", "C#3": "-0.710 0.710 -0.281", "C#4": "1.333 0.887 1.801", "C#5": "-0.887 -1.333 1.801", "C#6": "1.288 -1.289 -0.382", "C#7": "2.101 -0.197 2.559", "C#8": "0.196 -2.102 2.559", "C#9": "2.088 -2.088 0.652", "C#10": "1.143 -1.144 3.420", "C#11": "2.954 -1.143 1.600", "C#12": "1.142 -2.954 1.600", "C#13": "0.252 1.550 -1.100", "C#14": "-1.550 -0.253 -1.100"}, "largest_force_left_eV/Å": 0.005}, "electrons_in_r²SCAN": {"net_spin_μB": 1, "moments_in_the_atoms'_spheres_μB": {"Mg#2": 0.06, "C#4": 0.24, "C#5": 0.24}, "least_gap_within_one_spin_at_the_k_point_eV": 0.34, "energies_of_other_net_spins_above_it_unrelaxed_eV": {"3 μB": 3.9}}, "top_of_the_host's_phonon_bands_in_r²SCAN": "1349 cm⁻¹, from the force constants of a perfect cell of 216 sites.", "local_modes": [{"r²SCAN_wavenumber_cm⁻¹": 3685, "degeneracy": 1, "lies": "173% above the host's phonon bands", "motion": "It mainly stretches C#3–H#1.", "shares_of_its_kinetic_energy": {"H#1": 0.95, "C#3": 0.05}, "moves_for_a_longest_of_1": {"H#1": "0.61 -0.61 0.50", "C#3": "-0.05 0.05 -0.02"}, "changes_of_bonds_with_those_moves": {"H#1–C#3": 1.04, "H#1–Mg#2": -0.94}, "direction_of_H#1's_move": "6° from a ⟨111⟩ direction", "isotopes_in_r²SCAN": [{"change": "D in place of H at H#1", "wavenumber_cm⁻¹": 2680, "shift_cm⁻¹": -1004.6, "ratio_of_H's_to_D's": 1.375}, {"change": "¹³C in place of ¹²C at C#3", "wavenumber_cm⁻¹": 3678, "shift_cm⁻¹": -7.3}], "anharmonic_in_r²SCAN": {"fundamental_cm⁻¹": "not given, as the stretch pulls on the neighbours too hard for one coordinate to describe it, which makes its harmonic value rough too", "change_in_C#3–H#1_in_Å_and_energy_in_eV": ["-0.245 2.244", "-0.122 0.447", "0.000 0.000", "0.122 0.317", "0.245 1.125", "0.367 2.333"]}, "by_method_cm⁻¹": {"r²SCAN": 3685, "RPBE": 3351}, "methods'_range_as_%_of_their_mean": 9.5}, {"r²SCAN_wavenumber_cm⁻¹": 1424, "degeneracy": 1, "lies": "6% above the host's phonon bands", "motion": "H#1 moves across its bond to C#3: a bend, or wag.", "shares_of_its_kinetic_energy": {"H#1": 0.47, "C#3": 0.27, "C#13": 0.07, "C#14": 0.07}, "moves_for_a_longest_of_1": {"H#1": "0.25 -0.25 -0.93", "C#3": "-0.16 0.16 0.01", "C#13": "0.06 -0.08 0.04", "C#14": "0.08 -0.06 0.04"}, "changes_of_bonds_with_those_moves": {"H#1–C#3": 0.3, "H#1–Mg#2": 0.54, "Mg#2–C#3": 0.21}, "direction_of_H#1's_move": "21° from a ⟨100⟩ direction", "isotopes_in_r²SCAN": [{"change": "D in place of H at H#1", "no_value": "It then mixes with other modes, or no longer counts as local."}, {"change": "¹³C in place of ¹²C at C#3", "wavenumber_cm⁻¹": 1409, "shift_cm⁻¹": -14.6}], "by_method_cm⁻¹": {"r²SCAN": 1424, "RPBE": 1613}, "methods'_range_as_%_of_their_mean": 12.5}], "light_atoms_in_r²SCAN": [{"atom": "H#1", "neighbours_Å": {"C#3": 1.042, "Mg#2": 1.567}, "angle_between_them_°": 144, "principal_axes": [{"axis": "-0.61 0.61 -0.50", "force_constant_eV/Å²": 47.8, "own_wavenumber_cm⁻¹": 3591, "quartiles_cm⁻¹": [3680, 3680, 3680]}, {"axis": "-0.36 0.35 0.86", "force_constant_eV/Å²": 5.12, "own_wavenumber_cm⁻¹": 1175, "quartiles_cm⁻¹": [850, 1270, 1420]}, {"axis": "0.71 0.71 0.00", "force_constant_eV/Å²": 4.16, "own_wavenumber_cm⁻¹": 1059, "quartiles_cm⁻¹": [910, 1060, 1240]}], "harmonic_zero_point_energy_saved_by_D_meV": 102}, {"atom": "Mg#2", "neighbours_Å": {"H#1": 1.567, "C#5": 1.801, "C#4": 1.801, "C#6": 1.81, "C#7": 2.005, "C#8": 2.005, "C#9": 2.051, "C#10": 2.288, "C#11": 2.334, "C#12": 2.334, "C#3": 2.49}, "principal_axes": [{"axis": "0.71 0.71 0.00", "force_constant_eV/Å²": 42.5, "own_wavenumber_cm⁻¹": 694, "quartiles_cm⁻¹": [310, 400, 900]}, {"axis": "-0.28 0.29 0.92", "force_constant_eV/Å²": 42.1, "own_wavenumber_cm⁻¹": 691, "quartiles_cm⁻¹": [350, 420, 850]}, {"axis": "-0.65 0.65 -0.40", "force_constant_eV/Å²": 14.4, "own_wavenumber_cm⁻¹": 405, "quartiles_cm⁻¹": [190, 190, 190]}]}], "bonds_by_method_Å": {"H#1–C#3": {"r²SCAN": 1.042, "RPBE": 1.067}, "Mg#2–H#1": {"r²SCAN": 1.567, "RPBE": 1.543}}, "host_crystal": {"primitive_cell_Å": ["0.0000 1.7799 -1.7799", "-1.7799 -1.7799 0.0000", "0.0000 1.7799 1.7799"], "supercell_matrices": {"216 sites": [[-3, 0, 3], [-3, 0, -3], [-3, -6, -3]]}}, "run_times": ["r²SCAN relaxation, force constants and local modes, in VASP, in the small cell (97 atoms): 9,546 s on 16 vCPUs (Intel Xeon).", "r²SCAN relaxation, force constants and local modes, in VASP, in the main cell (217 atoms): 8,261 s on 32 vCPUs (Intel Xeon).", "r²SCAN relaxation and displacements, in VASP, in the small cell (97 atoms): 2,393 s on 16 vCPUs (AMD EPYC).", "PBEsol relaxation and displacements, in VASP, in the main cell (217 atoms): 3,258 s on 16 vCPUs (AMD EPYC).", "RPBE relaxation and displacements, in VASP, in the main cell (217 atoms): 2,584 s on 16 vCPUs (AMD EPYC).", "r²SCAN single point at another spin, in VASP, in the main cell (217 atoms): 509 s on 16 vCPUs (Intel Xeon)."]}